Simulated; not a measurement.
{"formula": "Ta2Pd3S8", "space_group": "Pbam", "property": "Bader charges", "method": {"name": "r²SCAN, with Bader's analysis of the density", "program": "our DFT code", "known_error": "In our tests on over 100 crystals, our DFT code's and VASP's mean charges of an element differed by 0.01 e in the median, and by about 0.3 e at most, in perchlorates, where our DFT code's match a calculation with all the electrons."}, "notes": ["Sites are numbered by element in the order of the structure's list, and are given only where an element's atoms differ by 0.05 e or more.", "A Bader charge is not an oxidation state: in a salt it's usually smaller, and in an alloy it also counts how the atoms share the space.", "Our own script averages the atoms' charges, and gives any maximum of the density on a bond between two like atoms of a non-metal or metalloid to those atoms.", "The values leave out spin–orbit coupling."], "values": {"mean_charges_e": {"Pd": 0.31, "Ta": 2.06, "S": -0.63}, "charges_of_unlike_sites_e": {"S1": -0.76, "S2": -0.74, "S3": -0.51, "S4": -0.51}, "mean_basin_volumes_Å3": {"Pd": 16.5, "Ta": 11.7, "S": 24.7}}, "structure": {"cell": {"a": 10.639, "b": 14.773, "c": 3.452}, "sites": [["Pd", "2a", 0, 0, 0], ["Pd", "4g", 0.1391, 0.2758, 0], ["Ta", "4h", 0.1994, 0.8776, 0.5], ["S", "4g", 0.0341, 0.8441, 0], ["S", "4g", 0.2202, 0.9982, 0], ["S", "4h", 0.0724, 0.3737, 0.5], ["S", "4h", 0.2349, 0.7152, 0.5]], "relaxed_in": "r²SCAN", "starting_structure": "a guess, made by putting other elements into another crystal's structure, and relaxing or resizing it with learned potentials"}, "ground_state": {"method": "r²SCAN", "program": "our DFT code", "energy_above_hull_meV_per_atom": 0, "magnetic_order": "none"}, "notes_on_the_results": {"notes": ["The remaining notes are on the crystal's structure and ground state.", "At its size, the gap in r²SCAN is typically 20 to 40% too narrow, by our tests, and can be under half the real one."]}, "run_times": {"this_property": ["Our DFT code, r²SCAN single point with Bader charges (26 atoms, 72 k-points): 23 s on 16 vCPUs (AMD EPYC)."]}}